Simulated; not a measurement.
{"material": "I4₁/amd Mo₂N(101) on F-43m ScPtSb(110)", "family": "metals on semiconductors and insulators", "design": {"substrate": "ScPtSb", "film": "Mo2N", "fit": 1}, "method": "One abrupt interface between two stoichiometric slabs in vacuum, at 0 K, with the film strained to the substrate. Indices are on the axes of each space group's standard setting. Each crystal was relaxed beforehand in r²SCAN+rVV10 in VASP. The learned potential PET-MAD ranked its faces and endings, and with D3 chose the arrangement, and but for magnetic metals and some other magnets set the film's thinning and inner displacements and each slab's far face, which DFT holds as they are. r²SCAN+rVV10 in our DFT code (PAW, 480 eV, dipole correction) relaxed up to 6 Å on each side of the interface, and the same atoms of each slab alone, for up to three pairs of endings. The values are those of the pair with the highest work of separation less the cost of its two cuts, which is the potential's less what the bare slabs gain in DFT. Band edges are those of the unstrained bulk crystals in HSE06, plus any spin–orbit shift from r²SCAN in VASP, lined up by the atoms' potentials in each slab's middle, and followed to the interface along any field there.", "check_against_measurements": {"summary": "The barriers were compared with published measurements on 249 pairs, whatever face was measured and with a pair's two barriers related by its measured gap, and were 0.45 eV off for electrons and 0.53 for holes (root mean square), with the largest misses on wide gaps. Their differences between two substrates under one metal beat predicting none, though for electrons only narrowly without the gaps of over 5 eV, but those between two metals on one substrate didn't: they were 0.44 eV off against 0.38, though 70% of those measured at 0.2 eV or more had the right sign. The works were compared with those of 62 pairs, mostly from liquid drops on ceramics or glass and then raised by 28% (the median by which the solid metals' calculated surface energies exceed their liquids' measured surface tensions), and were 0.76 J/m² too high on average, most of all on nitrides, SiC and diamond, and their differences were worse than predicting none (1.04 against 0.54 J/m²). The dipole is unchecked. Where two metals' barriers were calculated to differ by 0.65 eV or more, the measured difference was typically a third of that, so a ranking of metals is the calculation's, and may not hold in real contacts. The 25 electron barriers that were calculated at 0.6 eV or less, with 1.5 eV or more for holes, were 0.5 eV too low on average. About a fifth of the library was added after this comparison: most of its magnets, ordered alloys and semimetals, every crystal of over 24 atoms, and those with Pr, Nd or a noble gas. Eleven electron barriers with those metals, seven of them Cr's, were then 0.77 eV off, or 0.43 without Cr on BN, which was 2.2 eV too low. Three more were stopped unfinished.", "properties": {"electron barrier": {"bar": "missed, with an error in a change of substrate of 0.63 eV, against a bar of 0.40 and 1.31 for predicting no change", "least_change_taken_as_resolved": "0.65 eV"}, "hole barrier": {"bar": "missed, with an error in a change of substrate of 0.80 eV, against a bar of 0.40 and 1.71 for predicting no change", "least_change_taken_as_resolved": "0.8 eV"}}, "failed": {"a barrier's change between two metals on one substrate": "an error of 0.44 eV, against a bar of 0.40 and 0.38 for predicting no change", "work of separation": "an error in a change of 1.04 J/m², against a bar of 0.45 and 0.54 for predicting no change"}}, "known_limit": "Against measurements of liquid metals on crystals with a gap, this method's works of separation did worse than predicting no change. They are those of ideal, clean faces, and can be many times the measured ones, above all on diamond, SiC and nitrides. Our DFT code often warns that a k-mesh, which is shifted off Γ, lacks the crystal's symmetry. For 107 bulk crystals with that warning, the HSE06 gaps were within 0.1 eV of VASP's. Its effect on the slabs is untested.", "warnings": ["Nothing tests how far the two crystals would react in time, or whether this interface could be grown. Other faces, endings or oxygen contents can give very different values."], "caution": "Some of these results are doubtful; see the notes after them.", "substrate": {"formula": "ScPtSb", "space_group": "F-43m", "lattice_lengths_A": [6.338, 6.338, 6.338], "face": "(110)", "cells_in_the_ending": 1, "outer_planes_before_relaxing": "ScPtSb, ScPtSb at 2.2 Å", "on_the_relaxed_bare_face": "each element's outermost atom lies at a depth of 0.0 Å for Sb, 0.3 Å for Sc and 0.4 Å for Pt", "hse06_gap_eV": 0.78, "r2scan_rvv10_gap_without_spin_orbit_coupling_eV": 0.75, "spin_orbit_coupling_included": true, "bare_ionisation_energy_eV": 4.01, "bare_electron_affinity_eV": 3.23}, "film": {"formula": "Mo2N", "space_group": "I4_1/amd", "lattice_lengths_A": [4.255, 4.255, 7.913], "face": "(101)", "cells_in_the_ending": 1, "outer_planes_before_relaxing": "Mo, Mo at 0.8 Å, MoN at 1.8 Å, MoN at 2.8 Å", "on_the_relaxed_bare_face": "each element's outermost atom lies at a depth of 0.0 Å for Mo and 1.2 Å for N", "note": "The lattice lengths are the unstrained crystal's, and the bare levels the strained film's.", "bare_work_function_eV": 3.62}, "fit": "3 cells of Mo₂N(101) on 2 of ScPtSb(110), with [1-3-1] along [1-1-2], in 56.8 Å² and 132 atoms; the film is strained by −0.2% and −0.7% in the plane and +1.0% along its normal", "values": {"electron_barrier_eV": 0.85, "hole_barrier_eV": -0.07, "work_of_separation_J_per_m2": 3.15, "shortest_distance_across_A": 2.47, "interface_dipole_eV": -0.46}, "standard_errors": {"electron_barrier_eV": 0.07, "hole_barrier_eV": 0.07, "interface_dipole_eV": 0.07}, "definitions": {"electron_barrier_eV": "The substrate's conduction edge less the Fermi level.", "hole_barrier_eV": "The Fermi level less the substrate's valence edge.", "work_of_separation_J_per_m2": "The energy to part the interface into two relaxed slabs, with the film still strained.", "shortest_distance_across_A": "The shortest distance between an atom of the substrate and one of the film.", "interface_dipole_eV": "How far joining raises the film's levels against the substrate's, from where a common vacuum level puts them.", "standard_errors": "Rough allowances for tied endings, a field in a slab, charge in r²SCAN's bands or a semimetal's gap on the k-mesh. They aren't statistical, and leave out the method's own error."}, "search": ["the learned potential PET-MAD, with D3's dispersion, relaxed 48 placings of 3 pairs of endings, and has a work of separation of 3.33 J/m² for this one", "ScPtSb ends, before relaxing and in one cell of its face, in ScPtSb, ScPtSb at 2.2 Å", "Mo₂N ends, before relaxing and in one cell of its face, in Mo, Mo at 0.8 Å, MoN at 1.8 Å, MoN at 2.8 Å"], "other_endings": ["in the same DFT with Mo₂N ending in MoN, Mo at 1.0 Å, Mo at 1.8 Å, MoN at 2.8 Å, which ranks 0.53 J/m² behind: electron barrier 0.89 eV, hole barrier −0.11 eV, dipole −0.19 eV and work of separation 2.37 J/m², with a bare work function of 3.94 eV for Mo₂N and N–Pt nearest across (its joined cell's furthest atom, of Sc, moved 0.67 Å; less sure, for charge in r²SCAN's own bands, a negative barrier and states deep in a bare slab's gap)", "in the same DFT with Mo₂N ending in MoN, MoN at 1.0 Å, Mo at 2.0 Å, Mo at 2.8 Å, which ranks 0.86 J/m² behind: electron barrier 0.82 eV, hole barrier −0.04 eV, dipole −0.09 eV and work of separation 2.25 J/m², with a bare work function of 3.97 eV for Mo₂N and N–Pt nearest across (its joined cell's furthest atom, of Sc, moved 0.82 Å; less sure, for a negative barrier and states deep in a bare slab's gap)"], "bonding": "shortest distance across 2.47 Å (Mo–Pt, the film's atom first); contacts within 1.17 times their covalent radii and 0.7 Å of both atoms' shortest: Mo–Pt 7.0 per nm² at 2.47–2.81 Å, Mo–Sb 14.1 per nm² at 2.83–3.23 Å, Mo–Sc 12.3 per nm² at 2.97–3.40 Å", "structure": {"cell_A": [[4.482, 6.338, 0.0], [-4.482, 6.338, 0.0], [0.0, 0.0, 50.4]], "symbols": "Sc Pt Sb Sc Pt Sb Sc Pt Sb Sc Pt Sb Sc Pt Sb Sc Pt Sb Sc Pt Sb Sc Pt Sb Sc Pt Sb Sc Pt Sb Sc Pt Sb Sc Pt Sb Sc Pt Sb Sc Pt Sb Sc Pt Sb Sc Pt Sb Sc Pt Sb Sc Pt Sb Sc Pt Sb Sc Pt Sb Mo N N Mo Mo Mo Mo N N Mo Mo Mo Mo N N Mo Mo Mo Mo N N Mo Mo Mo Mo N N Mo Mo Mo Mo N N Mo Mo Mo Mo N N Mo Mo Mo Mo N N Mo Mo Mo Mo N N Mo Mo Mo Mo N N Mo Mo Mo Mo N N Mo Mo Mo Mo N N Mo Mo Mo", "substrate_atoms": 60, "positions_from_the_learned_potential_A": [[-2.24, 9.42, 7.42], [0.0, 1.5, 7.5], [-2.24, 6.24, 7.14], [0.0, 12.66, 9.55], [2.24, 4.74, 9.57], [0.0, 3.18, 9.57], [2.24, 3.17, 11.8], [0.0, 1.58, 11.8], [-2.24, 6.34, 11.8], [0.0, 0.0, 14.04], [2.24, 4.75, 14.04], [0.0, 3.17, 14.04], [2.24, 3.17, 16.28], [0.0, 1.58, 16.28], [-2.24, 6.34, 16.28], [0.0, 0.0, 18.52], [2.24, 4.75, 18.52], [0.0, 3.17, 18.52], [2.24, 3.17, 20.77], [0.0, 1.58, 20.77], [-2.24, 6.34, 20.77], [-4.46, 6.32, 22.99], [2.24, 4.73, 22.94], [-0.01, 3.17, 23.0], [-2.28, 9.42, 25.11], [0.01, 1.5, 25.19], [-2.2, 6.29, 25.37], [-0.13, 12.49, 27.35], [2.0, 4.73, 27.04], [0.3, 2.66, 28.12], [2.24, 9.42, 7.42], [0.0, 7.84, 7.5], [2.24, 6.24, 7.14], [0.0, 6.32, 9.55], [-2.24, 4.74, 9.57], [0.0, 9.52, 9.57], [2.24, 9.51, 11.8], [-0.0, 7.92, 11.8], [2.24, 6.34, 11.8], [0.0, 6.34, 14.04], [-2.24, 4.75, 14.04], [0.0, 9.51, 14.04], [-2.24, 3.17, 16.28], [-0.0, 7.92, 16.28], [2.24, 6.34, 16.28], [0.0, 6.34, 18.52], [-2.24, 4.75, 18.52], [0.0, 9.51, 18.52], [-2.24, 3.17, 20.77], [-0.0, 7.92, 20.77], [2.24, 6.34, 20.77], [-0.03, 6.34, 23.0], [-2.23, 4.75, 23.07], [0.02, 9.52, 23.01], [-2.17, 3.17, 25.37], [-0.03, 7.94, 25.24], [2.19, 6.41, 25.08], [0.17, 6.5, 27.74], [-2.26, 4.77, 27.67], [-0.04, 9.49, 27.47], [1.42, 6.79, 43.04], [1.43, 4.68, 43.26], [-0.42, 6.79, 42.41], [-0.34, 4.68, 42.22], [2.34, 4.68, 41.38], [0.7, 6.79, 40.51], [3.55, 6.79, 39.6], [-1.13, 11.02, 39.44], [1.68, 6.79, 38.64], [1.5, 4.67, 38.46], [-0.12, 6.78, 37.58], [2.65, 6.81, 36.71], [1.02, 4.69, 35.84], [0.85, 6.8, 35.67], [3.68, 6.78, 34.85], [-0.97, 11.01, 34.67], [1.85, 6.79, 33.82], [0.07, 4.68, 32.92], [2.97, 4.68, 32.16], [2.76, 6.78, 31.91], [1.14, 4.67, 31.05], [0.91, 6.75, 30.89], [3.68, 6.81, 30.09], [2.43, 4.63, 29.48], [-3.06, 4.68, 43.04], [1.43, 8.91, 43.26], [-0.42, 11.02, 42.41], [-0.34, 8.91, 42.22], [2.34, 8.91, 41.38], [0.7, 11.02, 40.51], [-0.93, 4.68, 39.6], [-1.13, 2.57, 39.44], [-2.8, 4.68, 38.64], [1.5, 8.9, 38.46], [-0.12, 11.0, 37.58], [-1.84, 4.7, 36.71], [1.02, 8.91, 35.84], [0.85, 11.02, 35.67], [-0.8, 4.67, 34.85], [-0.97, 2.56, 34.67], [-2.61, 4.65, 33.8], [0.13, 8.89, 32.93], [-1.57, 2.57, 32.1], [-1.75, 4.67, 31.86], [1.16, 8.91, 31.0], [0.91, 11.01, 30.7], [-0.78, 4.65, 30.06], [2.13, 8.85, 29.23], [1.42, 2.57, 43.04], [-3.06, 6.8, 43.26], [-0.42, 2.56, 42.41], [4.14, 6.79, 42.22], [-2.14, 6.79, 41.38], [0.7, 2.57, 40.51], [-0.93, 8.9, 39.6], [-1.13, 6.79, 39.44], [1.68, 2.56, 38.64], [-2.98, 6.79, 38.46], [-0.12, 2.55, 37.58], [-1.84, 8.93, 36.71], [-3.46, 6.8, 35.84], [0.85, 2.57, 35.67], [-0.8, 8.9, 34.85], [-0.97, 6.79, 34.67], [-2.65, 8.89, 33.83], [0.09, 0.51, 32.95], [-1.55, 6.77, 32.07], [-1.69, 8.9, 31.93], [-3.38, 6.76, 31.08], [0.91, 2.58, 31.04], [-0.73, 8.76, 30.09], [-2.37, 6.9, 29.37]], "relaxed_positions_A": [[-2.24, 9.42, 7.42], [0.0, 1.5, 7.5], [-2.24, 6.24, 7.14], [0.0, 12.66, 9.55], [2.24, 4.74, 9.57], [0.0, 3.18, 9.57], [2.24, 3.17, 11.8], [0.0, 1.58, 11.8], [-2.24, 6.34, 11.8], [0.0, 0.0, 14.04], [2.24, 4.75, 14.04], [0.0, 3.17, 14.04], [2.24, 3.17, 16.28], [0.0, 1.58, 16.28], [-2.24, 6.34, 16.28], [0.0, 0.0, 18.52], [2.24, 4.75, 18.52], [0.0, 3.17, 18.52], [2.24, 3.17, 20.77], [0.0, 1.58, 20.77], [-2.24, 6.34, 20.77], [-4.45, 6.34, 23.01], [2.24, 4.73, 22.93], [-0.01, 3.17, 23.01], [-2.27, 9.46, 25.16], [0.02, 1.55, 25.22], [-2.17, 6.27, 25.35], [-0.04, 12.44, 27.31], [2.16, 4.81, 27.05], [0.28, 2.55, 28.13], [2.24, 9.42, 7.42], [0.0, 7.84, 7.5], [2.24, 6.24, 7.14], [0.0, 6.32, 9.55], [-2.24, 4.74, 9.57], [0.0, 9.52, 9.57], [2.24, 9.51, 11.8], [0.0, 7.92, 11.8], [2.24, 6.34, 11.8], [0.0, 6.34, 14.04], [-2.24, 4.75, 14.04], [0.0, 9.51, 14.04], [-2.24, 3.17, 16.28], [0.0, 7.92, 16.28], [2.24, 6.34, 16.28], [0.0, 6.34, 18.52], [-2.24, 4.75, 18.52], [0.0, 9.51, 18.52], [-2.24, 3.17, 20.77], [0.0, 7.92, 20.77], [2.24, 6.34, 20.77], [-0.03, 6.34, 22.99], [-2.24, 4.74, 23.04], [0.01, 9.5, 23.01], [-2.2, 3.17, 25.35], [-0.03, 7.94, 25.24], [2.2, 6.43, 25.06], [0.12, 6.4, 27.82], [-2.21, 4.68, 27.65], [-0.05, 9.42, 27.52], [1.23, 6.63, 43.11], [1.23, 4.52, 43.33], [-0.61, 6.62, 42.48], [-0.54, 4.51, 42.29], [2.15, 4.51, 41.45], [0.51, 6.63, 40.58], [3.35, 6.62, 39.67], [-1.32, 10.85, 39.51], [1.49, 6.62, 38.71], [1.31, 4.51, 38.53], [-0.31, 6.61, 37.65], [2.45, 6.65, 36.78], [0.83, 4.52, 35.91], [0.66, 6.63, 35.74], [3.48, 6.62, 34.92], [-1.16, 10.84, 34.74], [1.63, 6.62, 33.87], [-0.0, 4.52, 33.04], [2.77, 4.52, 32.21], [2.69, 6.62, 32.0], [0.98, 4.48, 31.08], [0.83, 6.57, 30.98], [3.57, 6.62, 30.1], [2.3, 4.42, 29.49], [-3.25, 4.51, 43.11], [1.23, 8.74, 43.33], [-0.61, 10.85, 42.48], [-0.54, 8.74, 42.29], [2.15, 8.74, 41.45], [0.51, 10.85, 40.58], [-1.13, 4.51, 39.67], [-1.32, 2.4, 39.51], [-3.0, 4.51, 38.71], [1.31, 8.73, 38.53], [-0.31, 10.84, 37.65], [-2.03, 4.53, 36.78], [0.83, 8.75, 35.91], [0.66, 10.86, 35.74], [-1.0, 4.5, 34.92], [-1.16, 2.39, 34.74], [-2.85, 4.5, 33.85], [0.05, 8.75, 33.04], [-1.66, 2.39, 32.14], [-1.8, 4.5, 31.95], [1.04, 8.71, 31.08], [0.8, 10.84, 31.0], [-0.89, 4.48, 30.09], [2.04, 8.77, 29.31], [1.23, 2.4, 43.11], [-3.25, 6.63, 43.33], [-0.61, 2.4, 42.48], [3.95, 6.63, 42.29], [-2.34, 6.63, 41.45], [0.51, 2.4, 40.58], [-1.13, 8.74, 39.67], [-1.32, 6.63, 39.51], [1.49, 2.4, 38.71], [-3.17, 6.62, 38.53], [-0.31, 2.38, 37.65], [-2.03, 8.76, 36.78], [-3.66, 6.63, 35.91], [0.66, 2.41, 35.74], [-1.0, 8.73, 34.92], [-1.16, 6.62, 34.74], [-2.85, 8.73, 33.89], [0.03, 0.3, 33.04], [-1.67, 6.61, 32.11], [-1.74, 8.73, 32.02], [-3.53, 6.59, 31.12], [0.85, 2.4, 31.15], [-0.83, 8.64, 30.13], [-2.52, 6.75, 29.41]], "largest_force_eV_per_A": 0.062}, "notes_on_the_results": {"warnings": ["Alone, the slab of ScPtSb has states deep in its gap, as a face that isn't fully reconstructed does. Its bare levels, the dipole and the work may therefore be far from a real surface's, and so may the line-up where the crystals hardly bond.", "A negative barrier's size isn't reliable, since the edges were corrected after the charge had settled, and the k-mesh misses the band's extremum. It means that there is little or no barrier, and that the other is about the gap."]}, "run_times": ["structure search with the learned potential PET-MAD and D3 (132 atoms): 229 s on 16 vCPUs (Intel Xeon).", "r²SCAN+rVV10 potentials and edges of a bulk crystal in our DFT code (3 atoms): 5 s on 16 vCPUs (AMD EPYC).", "HSE06 band edges of a bulk crystal in our DFT code (3 atoms): 10 s on 16 vCPUs (AMD EPYC).", "r²SCAN+rVV10 relaxation of a slab in our DFT code, 7 runs (60 to 132 atoms): 58 to 760 s each on 16 vCPUs (AMD EPYC, Intel Xeon).", "r²SCAN+rVV10 single point of a slab in our DFT code, 7 runs (60 to 132 atoms): 35 to 329 s each on 16 vCPUs (AMD EPYC, Intel Xeon)."]}